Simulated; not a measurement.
{"series": "Wet etching by H₃O⁺ (hydrolysis), with 3 further water molecules: Ge–GeH₃, with OH or GeH₃ on the centre", "what_changes": "the number of GeH₃ groups on the centre", "about": "These values are gathered from the members' own records, and the series may have further members that aren't given here. A pair of members is compared in the methods that have both. The methods disagree on it if two put it in opposite orders, each by more than any stated margin, and it's otherwise too close to tell if one is within that margin. Signs are counted likewise. A percentage is null where the mean size is within the margin. Agreement between methods doesn't show that they're right.", "quantities": [{"quantity": "the free-energy barrier at 25 °C, in kJ/mol, as the largest rise from the separate reactants, their complex or an intermediate", "methods_and_checks": ["Each cluster is a free molecule, whose name gives the bond that breaks after a dash, or as atoms 1 and 2 of its SMILES, and one step's rate isn't a film's etch rate. The functionals' values are def2-TZVPD single points by PySCF 2.15.1, in SMD water unless another continuum is named, on B3LYP-D4's structures, which a learned potential proposed, and with B3LYP-D4's vibrations. Any CCSD(T) is Psi4 1.11's DLPNO, with MP2's correction to the basis limit and ωB97M-V's solvation. The separate reactants are the cluster alone, and the etchant with its waters, each at 1 mol/L but for water, which is pure. Every method's barrier is along the path whose top is the lowest found by ωB97M-V, though it may start from a minimum beside that path, and every method's highest free energy is on that same path, which needn't be the lowest by the other methods. These calculations missed their check against measurements. ωB97M-V's barriers are 13 kJ/mol (17%) off on average for molecules in water, and order 49 of 53 clearly different pairs rightly, but its differences are about as far off as the measured ones are large. Against films' etch rates it's 27 kJ/mol (30%) off for Si, Ge and their compounds, and 44 (54%) too low for metals' oxides. It orders only 24 of 35 clear pairs of films rightly, and wrongly makes nitride faster than silica in dilute HF, and Ge slower than Si in H₂O₂.", {"for": ["Ge(OH)₃–GeH₃", "Ge(GeH₃)(OH)₂–GeH₃", "Ge(GeH₃)₂(OH)–GeH₃"], "about": "H₃O⁺ has to stay beside the bond, and one of its own few waters attacks, so its barrier is probably higher than in a bath. "}, "Water's own path also runs in such a bath, so a barrier above water's doesn't mean that this etchant slows the step."], "members": [{"member": "Ge(OH)₃–GeH₃", "note": "Associative.", "ωB97M-V": 208.1, "PBE0-D3(BJ)": 201.0, "r²SCAN-D4": 195.0, "LC-ωPBE-D3(BJ)": 222.9, "ωB97M-V in C-PCM": 235.2}, {"member": "Ge(GeH₃)(OH)₂–GeH₃", "note": "Direct.", "ωB97M-V": 174.8, "PBE0-D3(BJ)": 170.7, "r²SCAN-D4": 166.2, "LC-ωPBE-D3(BJ)": 193.1, "ωB97M-V in C-PCM": 186.9}, {"member": "Ge(GeH₃)₂(OH)–GeH₃", "note": "Direct.", "ωB97M-V": 163.7, "PBE0-D3(BJ)": 164.6, "r²SCAN-D4": 162.1, "LC-ωPBE-D3(BJ)": 179.9, "ωB97M-V in C-PCM": 184.7}, {"member": "Ge(GeH₃)₃–GeH₃", "note": "Direct.", "ωB97M-V": 193.5, "PBE0-D3(BJ)": 188.9, "r²SCAN-D4": 183.9, "LC-ωPBE-D3(BJ)": 195.8, "ωB97M-V in C-PCM": 225.8}], "agreement": {"margin": 4.0, "all methods": {"on_each_member's_sign": {"agree": 4, "disagree": 0}, "on_each_pair's_order": {"agree": 4, "disagree": 0, "too_close_to_tell": 2}}, "PBE0-D3(BJ) against ωB97M-V": {"on_each_member's_sign": {"agree": 4, "disagree": 0}, "on_each_pair's_order": {"agree": 6, "disagree": 0}, "mean_difference": -3.73, "mean_absolute_difference_as_percent_of_the_mean_size": 2.3, "mean_absolute_difference_in_changes_between_members_as_percent_of_their_mean_size": 16.1}, "r²SCAN-D4 against ωB97M-V": {"on_each_member's_sign": {"agree": 4, "disagree": 0}, "on_each_pair's_order": {"agree": 6, "disagree": 0}, "mean_difference": -8.23, "mean_absolute_difference_as_percent_of_the_mean_size": 4.4, "mean_absolute_difference_in_changes_between_members_as_percent_of_their_mean_size": 23.4}, "LC-ωPBE-D3(BJ) against ωB97M-V": {"on_each_member's_sign": {"agree": 4, "disagree": 0}, "on_each_pair's_order": {"agree": 5, "disagree": 0, "too_close_to_tell": 1}, "mean_difference": 12.9, "mean_absolute_difference_as_percent_of_the_mean_size": 7.0, "mean_absolute_difference_in_changes_between_members_as_percent_of_their_mean_size": 32.5}, "ωB97M-V in C-PCM against ωB97M-V": {"on_each_member's_sign": {"agree": 4, "disagree": 0}, "on_each_pair's_order": {"agree": 5, "disagree": 0, "too_close_to_tell": 1}, "mean_difference": 23.1, "mean_absolute_difference_as_percent_of_the_mean_size": 12.5, "mean_absolute_difference_in_changes_between_members_as_percent_of_their_mean_size": 43.9}}}, {"quantity": "the path's highest free energy above the separate reactants at 25 °C, in kJ/mol", "methods_and_checks": ["Each cluster is a free molecule, whose name gives the bond that breaks after a dash, or as atoms 1 and 2 of its SMILES, and one step's rate isn't a film's etch rate. The functionals' values are def2-TZVPD single points by PySCF 2.15.1, in SMD water unless another continuum is named, on B3LYP-D4's structures, which a learned potential proposed, and with B3LYP-D4's vibrations. Any CCSD(T) is Psi4 1.11's DLPNO, with MP2's correction to the basis limit and ωB97M-V's solvation. The separate reactants are the cluster alone, and the etchant with its waters, each at 1 mol/L but for water, which is pure. Every method's barrier is along the path whose top is the lowest found by ωB97M-V, though it may start from a minimum beside that path, and every method's highest free energy is on that same path, which needn't be the lowest by the other methods. These calculations missed their check against measurements. ωB97M-V's barriers are 13 kJ/mol (17%) off on average for molecules in water, and order 49 of 53 clearly different pairs rightly, but its differences are about as far off as the measured ones are large. Against films' etch rates it's 27 kJ/mol (30%) off for Si, Ge and their compounds, and 44 (54%) too low for metals' oxides. It orders only 24 of 35 clear pairs of films rightly, and wrongly makes nitride faster than silica in dilute HF, and Ge slower than Si in H₂O₂.", {"for": ["Ge(OH)₃–GeH₃", "Ge(GeH₃)(OH)₂–GeH₃", "Ge(GeH₃)₂(OH)–GeH₃"], "about": "H₃O⁺ has to stay beside the bond, and one of its own few waters attacks, so its barrier is probably higher than in a bath. "}, "Water's own path also runs in such a bath, so a barrier above water's doesn't mean that this etchant slows the step."], "members": [{"member": "Ge(OH)₃–GeH₃", "ωB97M-V": 208.1, "PBE0-D3(BJ)": 201.0, "r²SCAN-D4": 195.0, "LC-ωPBE-D3(BJ)": 222.9, "ωB97M-V in C-PCM": 235.2}, {"member": "Ge(GeH₃)(OH)₂–GeH₃", "ωB97M-V": 174.8, "PBE0-D3(BJ)": 170.7, "r²SCAN-D4": 166.2, "LC-ωPBE-D3(BJ)": 193.1, "ωB97M-V in C-PCM": 186.9}, {"member": "Ge(GeH₃)₂(OH)–GeH₃", "ωB97M-V": 163.7, "PBE0-D3(BJ)": 164.6, "r²SCAN-D4": 162.1, "LC-ωPBE-D3(BJ)": 179.9, "ωB97M-V in C-PCM": 184.7}, {"member": "Ge(GeH₃)₃–GeH₃", "ωB97M-V": 193.5, "PBE0-D3(BJ)": 188.9, "r²SCAN-D4": 183.9, "LC-ωPBE-D3(BJ)": 195.8, "ωB97M-V in C-PCM": 225.8}], "agreement": {"margin": 4.0, "all methods": {"on_each_member's_sign": {"agree": 4, "disagree": 0}, "on_each_pair's_order": {"agree": 4, "disagree": 0, "too_close_to_tell": 2}}, "PBE0-D3(BJ) against ωB97M-V": {"on_each_member's_sign": {"agree": 4, "disagree": 0}, "on_each_pair's_order": {"agree": 6, "disagree": 0}, "mean_difference": -3.73, "mean_absolute_difference_as_percent_of_the_mean_size": 2.3, "mean_absolute_difference_in_changes_between_members_as_percent_of_their_mean_size": 16.1}, "r²SCAN-D4 against ωB97M-V": {"on_each_member's_sign": {"agree": 4, "disagree": 0}, "on_each_pair's_order": {"agree": 6, "disagree": 0}, "mean_difference": -8.23, "mean_absolute_difference_as_percent_of_the_mean_size": 4.4, "mean_absolute_difference_in_changes_between_members_as_percent_of_their_mean_size": 23.4}, "LC-ωPBE-D3(BJ) against ωB97M-V": {"on_each_member's_sign": {"agree": 4, "disagree": 0}, "on_each_pair's_order": {"agree": 5, "disagree": 0, "too_close_to_tell": 1}, "mean_difference": 12.9, "mean_absolute_difference_as_percent_of_the_mean_size": 7.0, "mean_absolute_difference_in_changes_between_members_as_percent_of_their_mean_size": 32.5}, "ωB97M-V in C-PCM against ωB97M-V": {"on_each_member's_sign": {"agree": 4, "disagree": 0}, "on_each_pair's_order": {"agree": 5, "disagree": 0, "too_close_to_tell": 1}, "mean_difference": 23.1, "mean_absolute_difference_as_percent_of_the_mean_size": 12.5, "mean_absolute_difference_in_changes_between_members_as_percent_of_their_mean_size": 43.9}}}]}